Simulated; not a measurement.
{"series": "Single impacts of O on bare Cu(111), along the normal, aimed at a point 0.1 Å from the highest Cu atom", "what_changes": "the impact's energy", "about": "These values are gathered from the members' own records, and the series may have further members that aren't given here. A pair of members is compared in the methods that have both. The methods disagree on it if two put it in opposite orders, each by more than any stated margin, and it's otherwise too close to tell if one is within that margin. Signs are counted likewise. A percentage is null where the mean size is within the margin. Agreement between methods doesn't show that they're right.", "quantities": [{"quantity": "the share of its energy that the projectile takes away, in %", "methods_and_checks": ["Each value is from one trajectory of a neutral atom into a slab at rest, by Born–Oppenheimer dynamics in VASP in the functional that is named. It hasn't been checked against measurements. The periodic cells are small, which can change what leaves and the damage. Such cells were tested against much larger ones with Ar, on a learned potential. Where either cell lost an atom off its top, both lost as many in about 70%. The counts of broken bonds differed by 28% of their mean. Bonds are judged by distance."], "members": [{"member": "5 eV", "note": "Nothing else leaves within 136 fs. No bond is left broken or new. Its own record lists a doubt."}, {"member": "25 eV", "note": "In r²SCAN: The O is reflected, and keeps 9.02 eV (36.1% of its energy). Nothing else leaves within 172 fs. No bond is left broken or new. Its own record lists a doubt.", "r²SCAN": 36.1}]}, {"quantity": "the projectile's greatest depth beneath the host's highest atom, in Å", "methods_and_checks": ["Each value is from one trajectory of a neutral atom into a slab at rest, by Born–Oppenheimer dynamics in VASP in the functional that is named. It hasn't been checked against measurements."], "members": [{"member": "5 eV", "note": "Its own record lists a doubt.", "r²SCAN": -1.26}, {"member": "25 eV", "note": "Its own record lists a doubt.", "r²SCAN": -1.01}]}, {"quantity": "the greatest kinetic energy of any of the slab's atoms, in eV", "methods_and_checks": ["Each value is from one trajectory of a neutral atom into a slab at rest, by Born–Oppenheimer dynamics in VASP in the functional that is named. It hasn't been checked against measurements."], "members": [{"member": "5 eV", "note": "Its own record lists a doubt.", "r²SCAN": 4.05}, {"member": "25 eV", "note": "Its own record lists a doubt.", "r²SCAN": 16.33}]}, {"quantity": "the potential energy at the step with the greatest force on the projectile, in eV", "methods_and_checks": ["Single points in VASP on structures from one r²SCAN trajectory for each member, counted from the slab at rest and the projectile far away. All the methods share those structures, and what an impact leaves is partly chance, so their agreement doesn't make a jump between members a trend. No such energy has been checked against a measurement."], "members": [{"member": "5 eV", "note": "Its own record lists a doubt.", "r²SCAN": 3.84, "r²SCAN+rVV10": 3.74, "PBEsol": 3.04, "RPBE": 4.26}, {"member": "25 eV", "note": "Its own record lists a doubt.", "r²SCAN": 19.91, "r²SCAN+rVV10": 19.8, "PBEsol": 18.81, "RPBE": 20.43}], "agreement": {"margin": 0.2, "all methods": {"on_each_member's_sign": {"agree": 2, "disagree": 0}, "on_each_pair's_order": {"agree": 1, "disagree": 0}}, "r²SCAN+rVV10 against r²SCAN": {"on_each_member's_sign": {"agree": 2, "disagree": 0}, "on_each_pair's_order": {"agree": 1, "disagree": 0}, "mean_difference": -0.105, "mean_absolute_difference_as_percent_of_the_mean_size": 0.9, "mean_absolute_difference_in_changes_between_members_as_percent_of_their_mean_size": 0.1}, "PBEsol against r²SCAN": {"on_each_member's_sign": {"agree": 2, "disagree": 0}, "on_each_pair's_order": {"agree": 1, "disagree": 0}, "mean_difference": -0.95, "mean_absolute_difference_as_percent_of_the_mean_size": 8.0, "mean_absolute_difference_in_changes_between_members_as_percent_of_their_mean_size": 1.9}, "RPBE against r²SCAN": {"on_each_member's_sign": {"agree": 2, "disagree": 0}, "on_each_pair's_order": {"agree": 1, "disagree": 0}, "mean_difference": 0.47, "mean_absolute_difference_as_percent_of_the_mean_size": 4.0, "mean_absolute_difference_in_changes_between_members_as_percent_of_their_mean_size": 0.6}}}]}